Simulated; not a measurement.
{"property": "nucleation of a metal on a surface: a small cluster, flat against heaped", "metal": "Pd", "atoms": 3, "substrate": "bare RuO₂(110)", "series": ["Pd clusters on bare RuO₂(110), by the number of atoms", "Clusters of 3 atoms on bare RuO₂(110), by the metal", "Clusters of 3 Pd atoms, by the substrate"], "slab": "The slab was cut from the bulk crystal, with 3 trilayers. The lowest is held at the bulk's places. Its cell has 108 atoms. This slab's lowest state is magnetic in r²SCAN+rVV10, and more weakly so in RPBE, which wasn't checked against a measurement.", "method": "Plane-wave PAW DFT, with a dipole correction, a 3×3 k-mesh and 0.15 eV of Gaussian smearing, from which the energies are extrapolated to none. PBEsol (cutoff 510 eV) chose the structures. r²SCAN+rVV10 (570 eV) and RPBE (510 eV) relaxed those again wherever they give a value, with no wider search. All are on r²SCAN+rVV10's lattice. In the DFT code each final energy had a search for lower electronic states with collinear spins, which doesn't try every magnetic order. There is no spin–orbit, zero-point or thermal term, and no vibrations were calculated. The free atom is in each method's lowest state, which needn't be the real atom's.", "search": "The learned potentials PET-MAD-S v1.6.0 and PET-OMat-S v1.0.0 (with D3) and a third one relaxed 390 random, grown and altered starts, and any that split or came within 4.3 Å of its periodic image was dropped. PBEsol at 450 eV on a 2×2 k-mesh shifted off Γ began to relax 13 of their low structures, and went on with 5, of which 3 had the full settings. A potential also chose some of the relaxations' steps, but every structure here ends on DFT's own forces (at most 0.06 eV/Å, or 0.08 in the other relaxed methods).", "definitions": "A cluster is heaped if an atom sits on top of others, or stands over 1.2 Å above one and clearly further from the slab, so an upright one counts. Any other is called flat, and can be tilted, puckered or even three-dimensional. Either may be a saddle. One under which a bond of the slab has parted counts apart, as reacted. Reactions, alloying and defects weren't searched for. But for their difference, the energies are of the lower of flat and heaped, and a positive binding is a gain.", "known_errors": "This method missed our own marks against measurements. In r²SCAN+rVV10, dimers' binding on metals had a median error of 47% (0.09 eV; always guessing the measured median gives 34%), too strong in 6 of 14, with the right sign in 10 of 11 changes over 0.1 eV. Lone atoms' binding, nearly all on metals, had a median error of 26% (0.53 eV; always guessing the measured median gives 15%), too strong in 21 of 26, with the right sign in 48 of 62 changes over 0.1 eV. Whether the flat cluster of six is the lower gave the observed wetting in 50 of 59 pairs, and wrongly said 'wets' in 9 and 'does not wet' in 0, while guessing that metals alone are wetted gets 50. No nitride, silica or passivated face was among these. A search of twice the effort from another seed, on 25 random pairs of this sort, ended over 0.1 eV lower for 8 of 129 structures and as much higher for 1 (by at most 1.2 eV, or 11% of that one's binding against free atoms). It found 6 forms that the first hadn't, and missed 3. With a denser mesh (and a metal one layer thicker) or a wider sheet, the binding per atom of 12 clusters of four against free atoms moved by at most 0.09 eV (2%). Heaped less flat moved by at most 0.11 eV (10% of its mean size), but for one case whose new search missed the lowest heap, by 2.0 eV.", "doubts": ["Bulk Pd is magnetic in r²SCAN+rVV10 and RPBE, which the real metal isn't.", "Some of these results are doubtful; see the notes after them."], "energies_eV": {"heaped less flat, for the whole cluster (positive if flat is lower)": {"PBEsol": 1.1, "RPBE": 0.71}, "binding per atom, against lone adatoms": {"PBEsol": 0.59, "r²SCAN+rVV10": 0.55, "RPBE": 0.34}, "binding of the last atom, against a lone adatom": {"PBEsol": 1.05, "r²SCAN+rVV10": 1.04, "RPBE": 0.59}, "energy per atom over the bulk metal": {"PBEsol": 1.36, "r²SCAN+rVV10": 1.28, "RPBE": 1.13}, "binding per atom, against free atoms": {"PBEsol": 3.09, "r²SCAN+rVV10": 3.16, "RPBE": 1.96}}, "agreement_on_the_sign": {"heaped less flat, for the whole cluster (positive if flat is lower)": "all 2 methods agree", "binding per atom, against lone adatoms": "all 3 methods agree"}, "changes_of_form": ["In r²SCAN+rVV10 the heaped cluster became flat."], "structures_in_PBEsol": {"surface_cell_ang": [[11.25, 0.0], [-4.16, 10.45]], "flat": {"shape": "planar", "raised_atoms": 0, "distances_between_neighbours_ang": [2.57, 2.61, 2.72], "each_atom's_nearest_in_the_slab_ang": ["O 2.01", "O 2.15", "O 2.16, O 2.28"], "heights_over_the_clean_slab's_highest_atom_but_H_ang": [1.04, 1.06, 0.94], "largest_move_of_a_slab_atom_but_H_ang": 0.27, "bader_charge_e": 0.71, "atoms'_Hirshfeld_moments_muB": [-0.1, -0.1, -0.1], "moment_of_the_cell_muB": 2.9, "work_function_eV": 4.97, "binding_within_the_cluster_lifted_off_and_frozen_eV": 4.15, "binding_of_that_frozen_cluster_to_the_slab_eV": 5.12, "distance_to_its_periodic_image_ang": 8.7, "atoms_from_its_middle_ang": ["Pd -0.45 1.40 0.02", "Pd 1.51 -0.26 0.05", "Pd -1.06 -1.14 -0.07"], "nearest_slab_atoms_ang": ["O 0.44 2.89 -0.98", "O 2.92 1.07 -0.88", "O -0.66 -1.49 -2.17", "O -2.96 -2.12 -0.86", "Ru 1.30 -1.34 -2.29", "Ru -1.27 0.43 -2.25", "O 0.70 0.54 -2.43", "O -1.92 2.28 -2.23", "Ru -1.80 -3.11 -2.13", "O 3.26 -1.25 -2.22", "O -0.50 -3.97 -1.05", "Ru 1.80 2.11 -2.17", "Ru -0.81 3.88 -2.11", "O -3.24 0.29 -2.12"]}, "heaped": {"shape": "planar", "raised_atoms": 1, "distances_between_neighbours_ang": [2.49, 2.5, 2.51], "each_atom's_nearest_in_the_slab_ang": ["O 2.17, O 2.19", "O 2.12, O 2.27", "O 4.37"], "heights_over_the_clean_slab's_highest_atom_but_H_ang": [0.83, 0.83, 3.0], "largest_move_of_a_slab_atom_but_H_ang": 0.22, "bader_charge_e": 0.51, "atoms'_Hirshfeld_moments_muB": [0.0, 0.0, 0.0], "moment_of_the_cell_muB": 2.8, "work_function_eV": 5.06, "binding_within_the_cluster_lifted_off_and_frozen_eV": 4.42, "binding_of_that_frozen_cluster_to_the_slab_eV": 3.75, "distance_to_its_periodic_image_ang": 9.2, "atoms_from_its_middle_ang": ["Pd 0.24 1.22 -0.72", "Pd -0.16 -1.24 -0.72", "Pd -0.08 0.02 1.45"], "nearest_slab_atoms_ang": ["O -0.61 -1.08 -2.79", "O 0.76 0.96 -2.82", "O 0.50 3.29 -1.41", "O -0.37 -3.40 -1.41", "Ru -1.24 0.82 -2.83", "Ru 1.39 -0.93 -2.83", "Ru 1.86 2.60 -2.68", "Ru -1.72 -2.73 -2.68", "O -2.99 -1.82 -1.60", "O 3.13 1.70 -1.60", "O -1.85 2.68 -2.72", "O 1.98 -2.79 -2.71"]}}, "lone_adatom": {"binding_against_the_free_atom_eV": {"PBEsol": 2.5, "r²SCAN+rVV10": 2.61, "RPBE": 1.62}, "in_PBEsol": {"each_atom's_nearest_in_the_slab_ang": ["O 2.02"], "heights_over_the_clean_slab's_highest_atom_but_H_ang": [1.05], "largest_move_of_a_slab_atom_but_H_ang": 0.26, "bader_charge_e": 0.31, "atoms'_Hirshfeld_moments_muB": [0.0], "moment_of_the_cell_muB": 4.6, "work_function_eV": 5.0}}, "free_atom's_unpaired_electrons": {"PBEsol": 0.0, "r²SCAN+rVV10": 0.0, "RPBE": 0.0}, "bulk_metal_cohesive_energy_eV": {"PBEsol": 4.44, "r²SCAN+rVV10": 4.44, "RPBE": 3.09}, "clean_slab_in_PBEsol": {"work_function_eV": 5.39}, "other_runs": "Those of the lone adatom, the clean slab and the other references are in this pair's record of two atoms, and each smaller cluster's in its own.", "notes_on_the_results": {"doubts": ["The clean slab is magnetic in PBEsol, r²SCAN+rVV10 and RPBE, which may be an artefact, and the energies there include whatever of that magnetism the metal quenches."]}, "run_times": ["relaxations with a learned potential, and not DFT, 4 runs (111 atoms): 1 to 19 s each on one shared H100.", "search for a cluster's structures on the learned potential PET-MAD-S v1.6.0 (111 atoms): 574 s on 8 vCPUs (Intel Xeon).", "search for a cluster's structures on the learned potential PET-OMat-S v1.0.0 (111 atoms): 504 s on 8 vCPUs (Intel Xeon).", "PBEsol points of a first look at a cluster, in the DFT code, 6 runs (111 atoms): 14 to 20 s each on one H100.", "PBEsol points of a first look at a cluster (first steps chosen on PET-MAD-S v1.6.0, corrected to them), in the DFT code, 2 runs (111 atoms): 31 to 35 s each on one H100.", "PBEsol points of a first look at a cluster (first steps chosen on PET-OMat-S v1.0.0, corrected to them), in the DFT code, 5 runs (111 atoms): 22 to 25 s each on one H100.", "PBEsol points that relax a cluster (first steps chosen on PET-OMat-S v1.0.0, corrected to them), in the DFT code (111 atoms): 21 s on one H100.", "PBEsol points that relax a cluster, in the DFT code, 2 runs (111 atoms): 22 to 23 s each on one H100.", "PBEsol points that relax a cluster, with the search for lower states (first steps chosen on PET-MAD-S v1.6.0, corrected to them), in the DFT code (111 atoms): 94 s on one H100.", "PBEsol points that relax a cluster, with the search for lower states (first steps chosen on PET-OMat-S v1.0.0, corrected to them), in the DFT code (111 atoms): 123 s on one H100.", "PBEsol points that relax a cluster, with the search for lower states, in the DFT code (111 atoms): 79 s on one H100.", "r²SCAN+rVV10 points that relax a cluster, with the search for lower states (first steps chosen on PET-OMat-S v1.0.0, corrected to them), in the DFT code (111 atoms): 85 s on one H100.", "RPBE points that relax a cluster, with the search for lower states (first steps chosen on PET-OMat-S v1.0.0, corrected to them), in the DFT code (111 atoms): 76 s on one H100.", "PBEsol single points of a cluster lifted off its slab, with the search for lower states, in the DFT code, 2 runs (3 atoms): 10 to 11 s each on one H100.", "r²SCAN+rVV10 points that relax a cluster, with the search for lower states, in the DFT code, 2 runs (111 atoms): 135 to 168 s each on one H100.", "RPBE points that relax a cluster, with the search for lower states, in the DFT code, 2 runs (111 atoms): 73 to 150 s each on one H100."]}